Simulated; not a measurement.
{"formula": "Lu3TaO7", "space_group": "P-1", "property": "Bader charges", "method": {"name": "r²SCAN, with Bader's analysis of the density", "program": "our DFT code", "known_error": "In our tests on over 100 crystals, our DFT code's and VASP's mean charges of an element differed by 0.01 e in the median, and by about 0.3 e at most, in perchlorates, where our DFT code's match a calculation with all the electrons."}, "notes": ["Sites are numbered by element in the order of the structure's list, and are given only where an element's atoms differ by 0.05 e or more.", "A Bader charge is not an oxidation state: in a salt it's usually smaller, and in an alloy it also counts how the atoms share the space.", "Our own script averages the atoms' charges, and gives any maximum of the density on a bond between two like atoms of a non-metal or metalloid to those atoms.", "The values leave out spin–orbit coupling.", "The remaining notes are on the crystal's structure and ground state.", "In a wide-gap oxide of Ti, V, Nb, Ta, Mo or W, the gap in r²SCAN is typically 0 to 15% below the measured edge of absorption, by our tests.", "With spin–orbit coupling a gap in r²SCAN is usually too narrow, so it needn't be nearer the real one than the gap without."], "values": {"mean_charges_e": {"Lu": 2.23, "Ta": 3.05, "O": -1.39}, "charges_of_unlike_sites_e": {"O1": -1.41, "O2": -1.38, "O3": -1.34, "O4": -1.37, "O5": -1.37, "O6": -1.43, "O7": -1.42}, "mean_basin_volumes_Å3": {"Lu": 11.9, "Ta": 8.9, "O": 13.6}}, "structure": {"cell": {"a": 6.235, "b": 6.353, "c": 7.437, "alpha": 73.27, "beta": 89.65, "gamma": 82.18}, "sites": [["Lu", "2i", 0.2647, 0.4613, 0.3851], ["Lu", "2i", 0.2681, 0.4525, 0.8939], ["Lu", "2i", 0.4549, 0.9926, 0.7492], ["Ta", "1a", 0, 0, 0], ["Ta", "1b", 0, 0, 0.5], ["O", "2i", 0.0734, 0.6635, 0.1096], ["O", "2i", 0.0797, 0.6753, 0.5471], ["O", "2i", 0.095, 0.9513, 0.7629], ["O", "2i", 0.2939, 0.0684, 0.0204], ["O", "2i", 0.2944, 0.0735, 0.4465], ["O", "2i", 0.4448, 0.3457, 0.6659], ["O", "2i", 0.463, 0.3605, 0.1593]], "relaxed_in": "r²SCAN", "starting_structure": "a guess, made by putting other elements into another crystal's structure, and relaxing or resizing it with learned potentials"}, "ground_state": {"method": "r²SCAN", "program": "our DFT code", "energy_above_hull_meV_per_atom": 8, "magnetic_order": "none"}, "run_times": {"this_property": ["Our DFT code, r²SCAN single point with Bader charges (22 atoms, 144 k-points): 31 s on 16 vCPUs (AMD EPYC)."]}}